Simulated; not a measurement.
{"series": "Pairs of Nb on a site of Zr with a defect on a site of Zr in monoclinic ZrO2, at the charge +1", "what_changes": "the partner", "about": "These values are gathered from the members' own records, and the series may have further members that aren't given here. A pair of members is compared in the methods that have both. The methods disagree on it if two put it in opposite orders, each by more than any stated margin, and it's otherwise too close to tell if one is within that margin. Signs are counted likewise. A percentage is null where the mean size is within the margin. Agreement between methods doesn't show that they're right.", "quantities": [{"quantity": "the relaxation volume with the Fermi level tied to the conduction band's edge, in Å³", "methods_and_checks": ["Plane-wave PAW DFT, from supercells' stresses, with each method on its own lattice. Against measurements, and as a share of their mean size, HSE06 missed the volumes of 12 dopants in Si, Ge, GaAs and diamond by 20% on average, the pressure shifts of 16 levels in Si, Ge, GaAs and InP by 19%, and the traceless dipoles of 6 defects in Si and diamond by 26%, with every clear sign right. Most of those levels' shifts are largely the band's own. No other host was checked, and so no oxide or nitride."], "members": [{"member": "Ge on a site of Zr", "HSE06": -8.2, "DD-r²SCAN": -8.0, "r²SCAN": -7.6}, {"member": "Si on a site of Zr", "HSE06": -6.0, "DD-r²SCAN": -5.1, "r²SCAN": -4.9}, {"member": "Y on a site of Zr", "HSE06": 2.4, "DD-r²SCAN": 2.3, "HSEsol": 1.8}], "agreement": {"margin": 0.7, "all methods": {"on_each_member's_sign": {"agree": 3, "disagree": 0}, "on_each_pair's_order": {"agree": 3, "disagree": 0}}, "DD-r²SCAN against HSE06": {"on_each_member's_sign": {"agree": 3, "disagree": 0}, "on_each_pair's_order": {"agree": 3, "disagree": 0}, "mean_difference": 0.333, "mean_absolute_difference_as_percent_of_the_mean_size": 7.2, "mean_absolute_difference_in_changes_between_members_as_percent_of_their_mean_size": 9.4}, "r²SCAN against HSE06": {"on_each_member's_sign": {"agree": 2, "disagree": 0}, "on_each_pair's_order": {"agree": 1, "disagree": 0}, "mean_difference": 0.85, "mean_absolute_difference_as_percent_of_the_mean_size": 12.0, "mean_absolute_difference_in_changes_between_members_as_percent_of_their_mean_size": 22.7}}}]}